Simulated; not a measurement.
{"series": "Ordered monolayers: R = 11-hydroxyundecyl; bare Al(111); 3.63 molecules per nm²", "what_changes": "the head", "about": "These values are gathered from the members' own records, and the series may have further members that aren't given here. A pair of members is compared in the methods that have both. The methods disagree on it if two put it in opposite orders, each by more than any stated margin, and it's otherwise too close to tell if one is within that margin. Signs are counted likewise. A percentage is null where the mean size is within the margin. Agreement between methods doesn't show that they're right.", "quantities": [{"quantity": "the energy of the equation, per molecule, in eV", "methods_and_checks": ["Plane-wave PAW DFT in VASP 6.6.1, at 0 K with no vibrations. rev-vdW-DF2 relaxed the structures, and r²SCAN+rVV10, optB88-vdW and BEEF-vdW are single points on those. This slab is thin: in single points with six more planes, three layers bound 0.05 to 0.14 eV (3 to 4%) more weakly, and their changes of work function were up to 0.1 eV (8%) more negative. These calculations missed our marks against measured monolayers, as their changes of work function are off by 69 to 87%, mostly too negative, and their energies are unchecked. A second, harder search of 55 random layers found a packing over 0.1 eV lower for 3 of them, by up to 0.3 eV (16%). It moved their changes of work function, which depend strongly on the packing, by about 0.14 eV (12%) on average, and by up to 1.6 eV."], "members": [{"member": "R–COOH → RCOO* + ½ H₂", "rev-vdW-DF2": -2.7, "r²SCAN+rVV10": -2.7, "optB88-vdW": -3.21, "BEEF-vdW": -2.48}, {"member": "R–PO(OH)₂ → RPO₃H* + ½ H₂", "rev-vdW-DF2": -3.42, "r²SCAN+rVV10": -3.43, "optB88-vdW": -3.98, "BEEF-vdW": -2.96}, {"member": "R–SH → RS* + ½ H₂", "rev-vdW-DF2": -2.19, "r²SCAN+rVV10": -2.14, "optB88-vdW": -2.58, "BEEF-vdW": -1.9}], "agreement": {"margin": 0.1, "all methods": {"on_each_member's_sign": {"agree": 3, "disagree": 0}, "on_each_pair's_order": {"agree": 3, "disagree": 0}}, "r²SCAN+rVV10 against rev-vdW-DF2": {"on_each_member's_sign": {"agree": 3, "disagree": 0}, "on_each_pair's_order": {"agree": 3, "disagree": 0}, "mean_difference": 0.0133, "mean_absolute_difference_as_percent_of_the_mean_size": 0.7, "mean_absolute_difference_in_changes_between_members_as_percent_of_their_mean_size": 4.9}, "optB88-vdW against rev-vdW-DF2": {"on_each_member's_sign": {"agree": 3, "disagree": 0}, "on_each_pair's_order": {"agree": 3, "disagree": 0}, "mean_difference": -0.487, "mean_absolute_difference_as_percent_of_the_mean_size": 17.6, "mean_absolute_difference_in_changes_between_members_as_percent_of_their_mean_size": 13.8}, "BEEF-vdW against rev-vdW-DF2": {"on_each_member's_sign": {"agree": 3, "disagree": 0}, "on_each_pair's_order": {"agree": 3, "disagree": 0}, "mean_difference": 0.323, "mean_absolute_difference_as_percent_of_the_mean_size": 11.7, "mean_absolute_difference_in_changes_between_members_as_percent_of_their_mean_size": 19.5}}}, {"quantity": "the change of work function, in eV", "methods_and_checks": ["Plane-wave PAW DFT in VASP 6.6.1, at 0 K with no vibrations. rev-vdW-DF2 relaxed the structures, and r²SCAN+rVV10, optB88-vdW and BEEF-vdW are single points on those. This slab is thin: in single points with six more planes, three layers bound 0.05 to 0.14 eV (3 to 4%) more weakly, and their changes of work function were up to 0.1 eV (8%) more negative. These calculations missed our marks against measured monolayers, as their changes of work function are off by 69 to 87%, mostly too negative, and their energies are unchecked. A second, harder search of 55 random layers found a packing over 0.1 eV lower for 3 of them, by up to 0.3 eV (16%). It moved their changes of work function, which depend strongly on the packing, by about 0.14 eV (12%) on average, and by up to 1.6 eV."], "members": [{"member": "R–COOH → RCOO* + ½ H₂", "rev-vdW-DF2": -1.25, "r²SCAN+rVV10": -1.39, "optB88-vdW": -1.21, "BEEF-vdW": -1.18}, {"member": "R–PO(OH)₂ → RPO₃H* + ½ H₂", "rev-vdW-DF2": -0.84, "r²SCAN+rVV10": -0.93, "optB88-vdW": -0.8, "BEEF-vdW": -0.77}, {"member": "R–SH → RS* + ½ H₂", "rev-vdW-DF2": -1.29, "r²SCAN+rVV10": -1.36, "optB88-vdW": -1.23, "BEEF-vdW": -1.2}], "agreement": {"margin": 0.3, "all methods": {"on_each_member's_sign": {"agree": 3, "disagree": 0}, "on_each_pair's_order": {"agree": 2, "disagree": 0, "too_close_to_tell": 1}}, "r²SCAN+rVV10 against rev-vdW-DF2": {"on_each_member's_sign": {"agree": 3, "disagree": 0}, "on_each_pair's_order": {"agree": 2, "disagree": 0, "too_close_to_tell": 1}, "mean_difference": -0.1, "mean_absolute_difference_as_percent_of_the_mean_size": 8.9, "mean_absolute_difference_in_changes_between_members_as_percent_of_their_mean_size": 15.6}, "optB88-vdW against rev-vdW-DF2": {"on_each_member's_sign": {"agree": 3, "disagree": 0}, "on_each_pair's_order": {"agree": 2, "disagree": 0, "too_close_to_tell": 1}, "mean_difference": 0.0467, "mean_absolute_difference_as_percent_of_the_mean_size": 4.1, "mean_absolute_difference_in_changes_between_members_as_percent_of_their_mean_size": 4.4}, "BEEF-vdW against rev-vdW-DF2": {"on_each_member's_sign": {"agree": 3, "disagree": 0}, "on_each_pair's_order": {"agree": 2, "disagree": 0, "too_close_to_tell": 1}, "mean_difference": 0.0767, "mean_absolute_difference_as_percent_of_the_mean_size": 6.8, "mean_absolute_difference_in_changes_between_members_as_percent_of_their_mean_size": 4.4}}}]}